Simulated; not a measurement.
{"formula": "Pd3In8Ga", "space_group": "Pm-3m", "property": "plasma frequency and Fermi velocity", "method": {"name": "r²SCAN", "program": "The DFT code and BoltzTraP2 26.3.1", "known_error": "In our tests on 28 metals, its plasma frequencies missed the measured ones by 13% in the median and were mostly too high, most of all in the magnets Fe and FeSn, at 1.7 and 2.6 times the measured."}, "notes": ["BoltzTraP2 interpolated the bands from 1360 irreducible k-points. The sums over the Fermi surface are at 300 K, without spin–orbit coupling. The plasma frequency is Drude's, unscreened. All electrons are taken to have one mean free path λ, which isn't calculated. Correlations that make electrons heavier are left out."], "values": {"plasma_frequency_eV": 5.94, "rms_fermi_velocity_1e5_m_per_s": 9.27, "resistivity_times_mean_free_path_1e-16_ohm_m2": 14.0}, "structure": {"cell": {"a": 6.445}, "sites": [["Pd", "3c", 0, 0.5, 0.5], ["In", "8g", 0.2543, 0.2543, 0.2543], ["Ga", "1a", 0, 0, 0]], "relaxed_in": "r²SCAN", "starting_structure": "a guess, made by putting other elements into another crystal's structure, and relaxing or resizing it with learned potentials"}, "ground_state": {"method": "r²SCAN", "program": "dft", "energy_above_hull_meV_per_atom": 0, "magnetic_order": "none"}, "notes_on_the_results": {"notes": ["On their own k-mesh, these sums have 0.35 states per eV and atom at the Fermi level."]}, "run_times": {"this_property": ["r²SCAN single point with band energies, 2 runs (12 atoms, 256 k-points): 16 s (bands at 20 k-points) and 20 s (bands at 44 k-points) on 4 vCPUs (AMD EPYC).", "r²SCAN single point with band energies, 9 runs (12 atoms, 256 k-points): from 10 s (bands at 91 k-points) to 50 s (bands at 1,360 k-points) on 16 vCPUs (AMD EPYC), summing to 3.5 min.", "BoltzTraP2, band interpolation and Boltzmann transport, 6 runs (12 atoms): from 7 s (8 bands, 20 irreducible k-points) to 41 s (9 bands, 1,360 irreducible k-points) on 4 vCPUs (Intel Xeon), summing to 1.7 min.", "Together these used 66 vCPU-minutes."]}}